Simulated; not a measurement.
{"series": "Pairs of O on a site of C with a defect on a site of Si in 4H-SiC, at the charge 0", "what_changes": "the partner", "about": "These values are gathered from the members' own records, and the series may have further members that aren't given here. A pair of members is compared in the methods that have both. The methods disagree on it if two put it in opposite orders, each by more than any stated margin, and it's otherwise too close to tell if one is within that margin. Signs are counted likewise. A percentage is null where the mean size is within the margin. Agreement between methods doesn't show that they're right.", "quantities": [{"quantity": "the relaxation volume, in Å³", "methods_and_checks": ["Plane-wave PAW DFT, from supercells' stresses, with each method on its own lattice. Against measurements, and as a share of their mean size, HSE06 missed the volumes of 12 dopants in Si, Ge, GaAs and diamond by 20% on average, the pressure shifts of 16 levels in Si, Ge, GaAs and InP by 19%, and the traceless dipoles of 6 defects in Si and diamond by 26%, with every clear sign right. Most of those levels' shifts are largely the band's own. No other host was checked, and so no oxide or nitride."], "members": [{"member": "Al on a site of Si", "HSE06": 4.3, "DD-r²SCAN": 4.4, "r²SCAN": 4.3}, {"member": "B on a site of Si", "HSE06": -5.6, "DD-r²SCAN": -5.6, "r²SCAN": -5.5}, {"member": "Be on a site of Si", "HSE06": -2.7, "DD-r²SCAN": -2.7, "r²SCAN": -2.7}, {"member": "C on a site of Si", "HSE06": -7.8, "DD-r²SCAN": -7.8, "r²SCAN": -7.6}, {"member": "Ga on a site of Si", "HSE06": 5.0, "DD-r²SCAN": 5.2, "r²SCAN": 5.1}, {"member": "Ge on a site of Si", "HSE06": 5.0, "DD-r²SCAN": 5.1, "r²SCAN": 5.3}, {"member": "Mg on a site of Si", "HSE06": 4.2, "DD-r²SCAN": 4.1, "r²SCAN": 4.2}, {"member": "Sc on a site of Si", "HSE06": 9.8, "DD-r²SCAN": 9.9, "r²SCAN": 9.9}, {"member": "Ti on a site of Si", "HSE06": 5.8, "DD-r²SCAN": 6.0, "r²SCAN": 6.1}, {"member": "a vacancy of Si", "HSE06": -0.7, "DD-r²SCAN": -0.9, "r²SCAN": -0.7}], "agreement": {"margin": 0.7, "all methods": {"on_each_member's_sign": {"agree": 9, "disagree": 0, "too_close_to_tell": 1}, "on_each_pair's_order": {"agree": 41, "disagree": 0, "too_close_to_tell": 4}}, "DD-r²SCAN against HSE06": {"on_each_member's_sign": {"agree": 9, "disagree": 0, "too_close_to_tell": 1}, "on_each_pair's_order": {"agree": 41, "disagree": 0, "too_close_to_tell": 4}, "mean_difference": 0.04, "mean_absolute_difference_as_percent_of_the_mean_size": 2.0, "mean_absolute_difference_in_changes_between_members_as_percent_of_their_mean_size": 2.2}, "r²SCAN against HSE06": {"on_each_member's_sign": {"agree": 9, "disagree": 0, "too_close_to_tell": 1}, "on_each_pair's_order": {"agree": 41, "disagree": 0, "too_close_to_tell": 4}, "mean_difference": 0.11, "mean_absolute_difference_as_percent_of_the_mean_size": 2.2, "mean_absolute_difference_in_changes_between_members_as_percent_of_their_mean_size": 2.1}}}]}